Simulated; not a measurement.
{"formula": "Fr2AgF6", "space_group": "I4/mmm", "property": "phonon spectrum", "method": {"name": "harmonic phonons by finite displacements in r²SCAN", "program": "Our DFT code for the forces and phonopy 4.13 for the interpolation, with our own scripts for the force constants and sums", "known_error": "In our tests of r²SCAN, 11 of 136 crystals with a measured structure had an imaginary mode, and in 7 crystals whose lowest mode was at 20i to 73i cm⁻¹, VASP's lay within 9 cm⁻¹ of it."}, "notes": ["The force constants are from frozen waves at 5 distinct wavevectors, on a superlattice that is at least 12 Å across.", "Its magnetic state has less symmetry than its space group, as has any distortion that comes with it, which can split modes, and where it makes two kinds of one named point, the softer is listed.", "The LO–TO splitting is from Born charges and ε∞ found by perturbation theory in our DFT code with PBEsol+U, on the crystal as relaxed in PBEsol+U, with a U of 5 eV on Ag, so the longitudinal modes and the highest frequency are less sure than the rest.", "The optical frequencies at Γ are without the shift of the longitudinal modes.", "The zone's boundary is listed only where a wave doubles the cell.", "The dispersion's lines are in the reciprocal axes of the conventional cell, and run from Γ up to the wave that doubles the primitive cell. A point with * is interpolated, which is least sure for the lowest branches, and can make a real mode imaginary. At ζ = 0 the longitudinal modes have their shift for that direction. The moments make some equivalent directions unlike. Each line is only one of those, and its indices don't say which.", "A negative frequency is an imaginary one.", "Wavevectors q are in the reciprocal axes of the conventional cell.", "The vibrations are calculated without spin–orbit coupling, which can shift them with such heavy atoms.", "The remaining notes are on the crystal's structure and ground state.", "Nearly all the compounds of Fr from which the hull is built are copies of like elements' compounds, so a missing competing phase is likelier than usual.", "r²SCAN can choose the wrong magnetic order, or give one to a crystal that really has none."], "caution": "Some of these results are doubtful; see the notes after them.", "structure": {"cell": {"a": 6.676, "c": 8.892}, "sites": [["Fr", "4d", 0, 0.5, 0.25], ["Ag", "2a", 0, 0, 0], ["F", "4e", 0, 0, 0.2134], ["F", "8h", 0.2144, 0.2144, 0]], "relaxed_in": "r²SCAN", "starting_structure": "a guess, made by putting other elements into another crystal's structure, with its cell estimated from like compounds, by learned potentials and a fit to DFT's volumes"}, "values": {"has_imaginary_modes": true, "most_imaginary_frequency_cm-1": -167, "most_imaginary_at": "q = (0, 0, 1)", "highest_frequency_cm-1": 625, "optical_frequencies_at_gamma_cm-1": [-154, 46, 46, 51, 68, 69, 69, 78, 78, 87, 177, 178, 182, 182, 203, 203, 221, 257, 257, 445, 487, 487, 535, 611], "highest_longitudinal_frequency_at_gamma_cm-1": 625, "frequencies_at_zone_boundary_cm-1": {"q = (0, 0, 1)": [-167, 37, 37, 37, 37, 38, 64, 67, 67, 73, 82, 82, 92, 183, 186, 186, 204, 204, 205, 239, 258, 258, 445, 486, 486, 536, 618], "q = (1/2, 0, 1/2)": [-137, 24, 25, 42, 47, 49, 54, 68, 68, 71, 79, 82, 92, 179, 184, 184, 187, 204, 217, 226, 257, 262, 443, 483, 496, 535, 615], "q = (1/2, 1/2, 0)": [-86, 34, 35, 35, 37, 40, 67, 68, 72, 81, 82, 87, 93, 179, 180, 182, 192, 203, 221, 223, 258, 264, 442, 486, 496, 535, 610]}, "dispersion_cm-1": {"(ζ, 0, 0)": {"ζ = 0": [-154, 0, 0, 0, 46, 46, 51, 68, 69, 78, 78, 87, 91, 177, 178, 182, 188, 203, 203, 221, 257, 260, 445, 487, 502, 535, 611], "ζ = 1/2*": [-135, 30, 39, 39, 41, 47, 51, 69, 70, 76, 80, 83, 92, 180, 182, 184, 193, 204, 211, 227, 257, 262, 445, 484, 498, 535, 612], "ζ = 1": [-167, 37, 37, 37, 37, 38, 64, 67, 67, 73, 82, 82, 92, 183, 186, 186, 204, 204, 205, 239, 258, 258, 445, 486, 486, 536, 618]}, "(ζ, ζ, 0)": {"ζ = 0": [-154, 0, 0, 0, 46, 46, 51, 68, 69, 78, 78, 87, 91, 177, 178, 182, 188, 203, 203, 221, 257, 260, 445, 487, 502, 535, 611], "ζ = 1/4*": [-125, 20, 20, 42, 43, 45, 47, 68, 69, 80, 80, 89, 91, 179, 179, 182, 190, 204, 212, 222, 258, 262, 444, 486, 499, 535, 611], "ζ = 1/2": [-86, 34, 35, 35, 37, 40, 67, 68, 72, 81, 82, 87, 93, 179, 180, 182, 192, 203, 221, 223, 258, 264, 442, 486, 496, 535, 610]}, "(0, 0, ζ)": {"ζ = 0": [-154, 0, 0, 0, 46, 46, 51, 69, 69, 78, 78, 87, 92, 177, 178, 182, 182, 203, 203, 233, 257, 257, 445, 487, 487, 535, 625], "ζ = 1/2*": [-163, 17, 17, 39, 44, 44, 45, 67, 67, 80, 80, 84, 89, 180, 184, 184, 192, 204, 204, 237, 257, 257, 444, 485, 486, 536, 621], "ζ = 1": [-167, 37, 37, 37, 37, 38, 64, 67, 67, 73, 82, 82, 92, 183, 186, 186, 204, 204, 205, 239, 258, 258, 445, 486, 486, 536, 618]}}, "density_of_states": {"bin_width_cm-1": 40, "percent_of_modes": [11, 23, 10, 0, 15, 11, 7, 0, 0, 0, 0, 4, 7, 4, 0, 4], "percent_imaginary": 3.7}, "mean_frequency_cm-1": null, "zero_point_energy_meV_per_atom": null, "vibrational_entropy_J_per_K_mol_atoms": null, "isochoric_heat_capacity_J_per_K_mol_atoms": null}, "ground_state": {"method": "r²SCAN", "program": "our DFT code", "energy_above_hull_meV_per_atom": 0, "magnetic_order": "antiferromagnetic", "kind_of_order_is_decided_in_this_method": false}, "notes_on_the_results": {"notes": ["There are imaginary modes at 5 of the 5 wavevectors that were calculated. The lowest calculated mode is 167i cm⁻¹ at the zone-boundary point q = (0, 0, 1). It has 100% of its kinetic energy on F, and moves the atoms mostly perpendicular to c. F moves furthest. So the crystal would distort at 0 K, unless zero-point motion prevents it. Heat can make such a structure stable, which harmonic phonons can't show.", "The sums over the modes don't count as values, since they need every mode to be real. With every imaginary mode, which is 3.7% of all, taken as a real one of the same size, the sums over the zone give a mean frequency of 197 cm⁻¹, a zero-point energy of 36.6 meV per atom, and at 298 K an entropy of 37.4 and a heat capacity of 22.3 J/(K·mol of atoms). The lowest gap in the spectrum runs from 93 to 177 cm⁻¹.", "The forces are those of its calculated antiferromagnetic order at 0 K.", "The remaining notes are on the crystal's structure and ground state.", "The crystal's relaxation began in space group Fm-3m with 9 atoms in the primitive cell, and didn't keep that symmetry.", "The magnetic order is undecided, since the lowest states are too close to rank with confidence.", "Without a U, the gap in r²SCAN of a compound with moments on an open d shell can be several times too narrow."]}, "run_times": {"this_property": ["Our DFT code, r²SCAN single point, 41 runs (spin-polarised): from 35 s (18 atoms, 180 k-points) to 12 min (36 atoms, 90 k-points) on 16 vCPUs (Intel Xeon), summing to 3.7 h.", "Our DFT code, PBEsol+U single point, 5 runs (18 atoms, spin-polarised): from 10 s (16 k-points, light settings) to 59 s (108 k-points) on 4 vCPUs (Intel Xeon), summing to 2.1 min.", "Our DFT code, PBEsol+U single point (18 atoms, 128 k-points, spin-polarised): 37 s on 16 vCPUs (Intel Xeon).", "Our DFT code, PBEsol+U search for the lowest filling of the orbitals, 2 runs (18 atoms, 8 k-points, spin-polarised, light settings): 9 to 15 s each on 4 vCPUs (Intel Xeon).", "Our DFT code, PBEsol+U relaxation (18 atoms, 63 k-points, spin-polarised, 5 steps): 51 s on 16 vCPUs (Intel Xeon).", "Our DFT code, PBEsol+U single point with band energies, 2 runs (18 atoms, 108 k-points, spin-polarised): 22 s (bands at 10 k-points) and 38 s (bands at 79 k-points) on 16 vCPUs (Intel Xeon).", "Our DFT code, PBEsol+U DFPT permittivity and Born charges with their ground state (18 atoms, 108 k-points, 144-point k-mesh for the field's response in a reduced basis, spin-polarised): 7.1 min on 32 vCPUs (Intel Xeon).", "phonopy, phonon spectrum and thermal properties from given force constants (9 atoms): 2 s on 4 vCPUs (Intel Xeon).", "phonopy, phonon density of states from given force constants (9 atoms): 2 s on 4 vCPUs (Intel Xeon).", "phonopy, phonon dispersion from given force constants (9 atoms): 1 s on 4 vCPUs (Intel Xeon).", "Together these used 64 vCPU-hours."]}}